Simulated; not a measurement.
{"material": "Pnma Ca₂Sn(001) on Fm-3m SrO(100)", "family": "junctions of semiconductors and insulators", "design": {"substrate": "SrO", "film": "Ca2Sn", "fit": 1}, "method": "One abrupt interface between two stoichiometric slabs in vacuum, at 0 K, with the film strained to the substrate. Indices are on the axes of each space group's standard setting. Each crystal was relaxed beforehand in r²SCAN+rVV10 in VASP. The learned potential PET-MAD ranked its faces and endings, and with D3 chose the arrangement, and but for magnetic metals and some other magnets set the film's thinning and inner displacements and each slab's far face, which DFT holds as they are. r²SCAN+rVV10 in our DFT code (PAW, 480 eV, dipole correction) relaxed up to 6 Å on each side of the interface, and the same atoms of each slab alone, for up to three pairs of endings. The values are those of the pair with the highest work of separation less the cost of its two cuts, which is the potential's less what the bare slabs gain in DFT. Band edges are those of the unstrained bulk crystals in HSE06, plus any spin–orbit shift from r²SCAN in VASP, lined up by the atoms' potentials in each slab's middle, and followed to the interface along any field there.", "check_against_measurements": {"summary": "The valence offsets were compared with published measurements on 103 pairs, whatever face was measured, and the conduction offsets on 40, many of them derived from measured gaps. They were 0.91 and 0.93 eV off (root mean square). Half of the valence offsets were within 0.38 eV, but 19 missed by over 1 eV, and the worst by 3.9 eV. Sorted afterwards, those with a face that is said to be made neutral by a partly filled plane, or with a warning of a field, did no better than predicting no change, and those with a gap of over 6 eV were about 1.2 eV off. The work and the dipole are unchecked. About a fifth of the library was added after this comparison: most of its magnets, ordered alloys and semimetals, every crystal of over 24 atoms, and those with Pr, Nd or a noble gas.", "properties": {"valence offset": {"bar": "missed, with a mean error in a change of 0.92 eV, against a bar of 0.35 and 1.76 for predicting no change", "least_change_taken_as_resolved": "0.95 eV"}, "conduction offset": {"bar": "missed, with a mean error in a change of 0.70 eV, against a bar of 0.35 and 1.42 for predicting no change", "least_change_taken_as_resolved": "0.95 eV"}}}, "known_limit": "Our DFT code often warns that a k-mesh, which is shifted off Γ, lacks the crystal's symmetry. For 107 bulk crystals with that warning, the HSE06 gaps were within 0.1 eV of VASP's. Its effect on the slabs is untested.", "warnings": ["Nothing tests how far the two crystals would react in time, or whether this interface could be grown. Other faces, endings or oxygen contents can give very different values."], "caution": "Some of these results are doubtful; see the notes after them.", "substrate": {"formula": "SrO", "space_group": "Fm-3m", "lattice_lengths_A": [5.149, 5.149, 5.149], "face": "(100)", "cells_in_the_ending": 1, "outer_planes_before_relaxing": "SrO, SrO at 2.6 Å", "on_the_relaxed_bare_face": "each element's outermost atom lies at a depth of 0.0 Å for Sr and 0.1 Å for O", "hse06_gap_eV": 4.77, "r2scan_rvv10_gap_without_spin_orbit_coupling_eV": 3.75, "spin_orbit_coupling_included": true, "bare_ionisation_energy_eV": 4.81, "bare_electron_affinity_eV": 0.04}, "film": {"formula": "Ca2Sn", "space_group": "Pnma", "lattice_lengths_A": [7.907, 5.04, 9.531], "face": "(001)", "cells_in_the_ending": 1, "outer_planes_before_relaxing": "Ca, Sn at 0.7 Å, Ca at 1.1 Å, Ca at 2.4 Å", "on_the_relaxed_bare_face": "each element's outermost atom lies at a depth of 0.0 Å for Ca and 0.6 Å for Sn", "note": "The lattice lengths are the unstrained crystal's, and the bare levels the strained film's.", "hse06_gap_eV": 0.38, "r2scan_rvv10_gap_without_spin_orbit_coupling_eV": 0.31, "spin_orbit_coupling_included": true, "bare_ionisation_energy_eV": 2.73, "bare_electron_affinity_eV": 2.36}, "fit": "2 cells of Ca₂Sn(001) on 6 of SrO(100), with [010] along [001], in 79.5 Å² and 144 atoms; the film is strained by +2.1% and −2.3% in the plane and −0.1% along its normal", "values": {"valence_offset_eV": 4.26, "conduction_offset_eV": -0.14, "work_of_separation_J_per_m2": 0.63, "shortest_distance_across_A": 2.36, "interface_dipole_eV": 2.18, "alignment": "between types I and II, as the two conduction edges are nearly level"}, "standard_errors": {"valence_offset_eV": 0.05, "conduction_offset_eV": 0.05, "interface_dipole_eV": 0.05}, "definitions": {"valence_offset_eV": "The film's valence edge less the substrate's.", "conduction_offset_eV": "The film's conduction edge less the substrate's.", "work_of_separation_J_per_m2": "The energy to part the interface into two relaxed slabs, with the film still strained.", "shortest_distance_across_A": "The shortest distance between an atom of the substrate and one of the film.", "interface_dipole_eV": "How far joining raises the film's levels against the substrate's, from where a common vacuum level puts them.", "standard_errors": "Rough allowances for tied endings, a field in a slab, charge in r²SCAN's bands or a semimetal's gap on the k-mesh. They aren't statistical, and leave out the method's own error."}, "search": ["the learned potential PET-MAD, with D3's dispersion, relaxed 32 placings, and has a work of separation of 0.74 J/m² for this one", "SrO ends, before relaxing and in one cell of its face, in SrO, SrO at 2.6 Å", "Ca₂Sn ends, before relaxing and in one cell of its face, in Ca, Sn at 0.7 Å, Ca at 1.1 Å, Ca at 2.4 Å"], "other_endings": [], "bonding": "shortest distance across 2.36 Å (Ca–O, the film's atom first); contacts within 1.17 times their covalent radii and 0.7 Å of both atoms' shortest: Ca–O 5.0 per nm² at 2.36–2.46 Å, Sn–Sr 5.0 per nm² at 3.46–3.64 Å", "structure": {"cell_A": [[3.641, 3.641, 0.0], [-10.922, 10.922, 0.0], [0.0, 0.0, 53.76]], "symbols": "Sr O Sr O Sr O Sr O Sr O Sr O Sr O Sr O Sr O Sr O Sr O Sr O Sr O Sr O Sr O Sr O Sr O Sr O Sr O Sr O Sr O Sr O Sr O Sr O Sr O Sr O Sr O Sr O Sr O Sr O Sr O Sr O Sr O Sr O Sr O Sr O Sr O Sr O Sr O Sr O Sr O Sr O Ca Sn Ca Ca Sn Ca Ca Sn Ca Ca Sn Ca Ca Sn Ca Ca Sn Ca Ca Sn Ca Ca Sn Ca Ca Sn Ca Ca Sn Ca Ca Sn Ca Ca Sn Ca Ca Sn Ca Ca Sn Ca Ca Sn Ca Ca Sn Ca Ca Sn Ca Ca Sn Ca Ca Sn Ca Ca Sn Ca", "substrate_atoms": 84, "positions_from_the_learned_potential_A": [[-3.64, 10.92, 6.95], [-5.46, 9.1, 7.02], [-5.46, 9.1, 9.5], [-3.64, 10.92, 9.5], [-7.28, 7.28, 12.08], [-5.46, 9.1, 12.08], [-5.46, 9.1, 14.66], [-7.28, 7.28, 14.66], [-7.28, 7.28, 17.23], [-5.46, 9.1, 17.23], [-5.39, 9.16, 19.82], [-7.26, 7.39, 19.85], [-7.04, 7.38, 22.36], [-5.31, 9.35, 22.53], [-7.28, 10.92, 6.95], [-5.46, 12.74, 7.02], [-9.1, 9.1, 9.5], [-7.28, 10.92, 9.5], [-7.28, 10.92, 12.08], [-5.46, 12.74, 12.08], [-5.46, 12.74, 14.66], [-7.28, 10.92, 14.66], [-7.28, 10.92, 17.23], [-9.1, 9.1, 17.23], [-9.06, 9.16, 19.78], [-7.2, 10.94, 19.89], [-7.23, 11.13, 22.42], [-8.92, 9.24, 22.84], [-0.0, 7.28, 6.95], [-1.82, 5.46, 7.02], [-1.82, 5.46, 9.5], [-0.0, 7.28, 9.5], [-0.0, 7.28, 12.08], [-1.82, 5.46, 12.08], [-1.82, 5.46, 14.66], [-0.0, 7.28, 14.66], [-0.0, 7.28, 17.23], [-1.82, 5.46, 17.23], [-1.87, 5.42, 19.78], [-0.02, 7.2, 19.89], [-0.21, 7.23, 22.42], [-1.96, 5.28, 22.84], [-3.64, 7.28, 6.95], [-1.82, 9.1, 7.02], [-5.46, 5.46, 9.5], [-3.64, 7.28, 9.5], [-3.64, 7.28, 12.08], [-1.82, 9.1, 12.08], [-1.82, 9.1, 14.66], [-3.64, 7.28, 14.66], [-3.64, 7.28, 17.23], [-5.46, 5.46, 17.23], [-1.82, 9.1, 19.74], [-3.64, 7.25, 19.82], [-3.63, 7.26, 22.43], [-1.85, 9.04, 22.08], [3.64, 3.64, 6.95], [-9.1, 12.74, 7.02], [1.82, 1.82, 9.5], [3.64, 3.64, 9.5], [0.0, 0.0, 12.08], [1.82, 1.82, 12.08], [1.82, 1.82, 14.66], [0.0, 0.0, 14.66], [0.0, 0.0, 17.23], [-9.1, 12.74, 17.23], [-9.09, 12.75, 19.74], [-10.89, 10.93, 19.82], [-10.89, 10.91, 22.44], [-9.04, 12.78, 22.09], [-0.0, 3.64, 6.95], [1.82, 5.46, 7.02], [-1.82, 1.82, 9.5], [-0.0, 3.64, 9.5], [-0.0, 3.64, 12.08], [1.82, 5.46, 12.08], [1.82, 5.46, 14.66], [-0.0, 3.64, 14.66], [-0.0, 3.64, 17.23], [-1.82, 1.82, 17.23], [1.77, 5.39, 19.82], [-0.11, 3.61, 19.85], [-0.1, 3.4, 22.36], [1.57, 5.32, 22.54], [-1.09, 2.91, 46.81], [-0.44, 5.9, 46.17], [-8.12, 13.58, 46.04], [-2.88, 4.7, 44.58], [0.37, 1.45, 44.31], [0.75, 4.71, 43.47], [-7.44, 12.9, 42.33], [-2.36, 4.19, 41.51], [-0.09, 1.92, 41.2], [-0.05, 5.51, 39.82], [2.22, 3.24, 39.51], [-3.6, 5.42, 38.73], [-0.87, 2.69, 37.54], [-0.51, 5.97, 36.75], [2.69, 2.78, 36.44], [-2.82, 4.65, 35.06], [0.37, 1.45, 34.75], [0.73, 4.73, 33.97], [-7.47, 12.92, 32.78], [-2.36, 4.19, 31.99], [-0.09, 1.92, 31.68], [-0.05, 5.51, 30.3], [2.22, 3.24, 29.99], [-3.66, 5.37, 29.13], [-0.73, 2.84, 28.0], [-0.25, 6.18, 27.17], [-8.03, 13.7, 27.02], [-2.43, 5.05, 25.16], [0.64, 1.56, 25.46], [1.36, 4.86, 24.81], [-6.56, 8.37, 46.81], [-5.9, 11.36, 46.17], [-2.66, 8.12, 46.04], [-8.34, 10.16, 44.58], [-5.09, 6.91, 44.31], [-4.71, 10.18, 43.47], [-1.98, 7.44, 42.33], [-7.82, 9.65, 41.51], [-5.56, 7.38, 41.2], [-5.51, 10.97, 39.82], [-3.24, 8.7, 39.51], [-9.06, 10.89, 38.73], [-6.33, 8.15, 37.54], [-5.97, 11.43, 36.75], [-2.77, 8.24, 36.44], [-8.28, 10.11, 35.06], [-5.09, 6.91, 34.75], [-4.73, 10.19, 33.97], [-2.0, 7.46, 32.78], [-7.82, 9.65, 31.99], [-5.56, 7.38, 31.68], [-5.51, 10.97, 30.3], [-3.24, 8.7, 29.99], [-9.01, 10.94, 29.13], [-6.48, 8.02, 28.01], [-6.17, 11.17, 27.17], [-2.77, 8.04, 27.02], [-8.68, 9.71, 25.16], [-5.21, 6.65, 25.46], [-4.86, 9.57, 24.8]], "relaxed_positions_A": [[-3.64, 10.92, 6.95], [-5.46, 9.1, 7.02], [-5.46, 9.1, 9.5], [-3.64, 10.92, 9.5], [-7.28, 7.28, 12.08], [-5.46, 9.1, 12.08], [-5.46, 9.1, 14.66], [-7.28, 7.28, 14.66], [-7.28, 7.28, 17.23], [-5.46, 9.1, 17.23], [-5.39, 9.16, 19.84], [-7.25, 7.39, 19.83], [-7.04, 7.37, 22.35], [-5.3, 9.34, 22.5], [-7.28, 10.92, 6.95], [-5.46, 12.74, 7.02], [-9.1, 9.1, 9.5], [-7.28, 10.92, 9.5], [-7.28, 10.92, 12.08], [-5.46, 12.74, 12.08], [-5.46, 12.74, 14.66], [-7.28, 10.92, 14.66], [-7.28, 10.92, 17.23], [-9.1, 9.1, 17.23], [-9.06, 9.16, 19.81], [-7.2, 10.94, 19.87], [-7.24, 11.13, 22.43], [-8.92, 9.25, 22.79], [-0.0, 7.28, 6.95], [-1.82, 5.46, 7.02], [-1.82, 5.46, 9.5], [-0.0, 7.28, 9.5], [0.0, 7.28, 12.08], [-1.82, 5.46, 12.08], [-1.82, 5.46, 14.66], [0.0, 7.28, 14.66], [0.0, 7.28, 17.23], [-1.82, 5.46, 17.23], [-1.87, 5.42, 19.81], [-0.02, 7.2, 19.87], [-0.21, 7.25, 22.43], [-1.97, 5.28, 22.79], [-3.64, 7.28, 6.95], [-1.82, 9.1, 7.02], [-5.46, 5.46, 9.5], [-3.64, 7.28, 9.5], [-3.64, 7.28, 12.08], [-1.82, 9.1, 12.08], [-1.82, 9.1, 14.66], [-3.64, 7.28, 14.66], [-3.64, 7.28, 17.23], [-5.46, 5.46, 17.23], [-1.82, 9.1, 19.74], [-3.64, 7.26, 19.8], [-3.63, 7.26, 22.44], [-1.85, 9.04, 22.05], [3.64, 3.64, 6.95], [-9.1, 12.74, 7.02], [1.82, 1.82, 9.5], [3.64, 3.64, 9.5], [0.0, 0.0, 12.08], [1.82, 1.82, 12.08], [1.82, 1.82, 14.66], [0.0, 0.0, 14.66], [0.0, 0.0, 17.23], [-9.1, 12.74, 17.23], [-9.1, 12.74, 19.74], [-10.9, 10.92, 19.8], [-10.9, 10.91, 22.44], [-9.04, 12.77, 22.05], [-0.0, 3.64, 6.95], [1.82, 5.46, 7.02], [-1.82, 1.82, 9.5], [-0.0, 3.64, 9.5], [0.0, 3.64, 12.08], [1.82, 5.46, 12.08], [1.82, 5.46, 14.66], [0.0, 3.64, 14.66], [0.0, 3.64, 17.23], [-1.82, 1.82, 17.23], [1.76, 5.39, 19.84], [-0.11, 3.61, 19.83], [-0.09, 3.4, 22.35], [1.58, 5.3, 22.5], [-1.11, 2.92, 46.82], [-0.45, 5.91, 46.19], [-8.14, 13.59, 46.05], [-2.89, 4.71, 44.59], [0.36, 1.46, 44.32], [0.74, 4.72, 43.48], [-7.46, 12.91, 42.34], [-2.37, 4.2, 41.52], [-0.11, 1.92, 41.21], [-0.06, 5.52, 39.84], [2.21, 3.25, 39.53], [-3.61, 5.43, 38.74], [-0.88, 2.7, 37.55], [-0.52, 5.98, 36.76], [2.68, 2.79, 36.45], [-2.83, 4.65, 35.08], [0.36, 1.46, 34.76], [0.72, 4.74, 33.98], [-7.48, 12.93, 32.79], [-2.37, 4.2, 32.0], [-0.11, 1.92, 31.69], [-0.06, 5.52, 30.32], [2.21, 3.25, 30.0], [-3.68, 5.38, 29.19], [-0.73, 2.85, 28.02], [-0.24, 6.19, 27.17], [-8.02, 13.71, 27.03], [-2.41, 5.04, 25.19], [0.65, 1.61, 25.43], [1.36, 4.88, 24.81], [-6.57, 8.38, 46.82], [-5.91, 11.37, 46.19], [-2.67, 8.13, 46.05], [-8.35, 10.17, 44.59], [-5.11, 6.92, 44.32], [-4.73, 10.18, 43.48], [-1.99, 7.45, 42.34], [-7.83, 9.66, 41.52], [-5.57, 7.38, 41.21], [-5.52, 10.98, 39.84], [-3.25, 8.71, 39.53], [-9.07, 10.89, 38.74], [-6.34, 8.16, 37.55], [-5.98, 11.44, 36.76], [-2.79, 8.25, 36.45], [-8.3, 10.11, 35.08], [-5.1, 6.92, 34.76], [-4.74, 10.2, 33.98], [-2.02, 7.47, 32.79], [-7.83, 9.66, 32.0], [-5.57, 7.38, 31.69], [-5.52, 10.98, 30.32], [-3.25, 8.71, 30.0], [-9.02, 10.96, 29.19], [-6.49, 8.02, 28.02], [-6.19, 11.16, 27.17], [-2.79, 8.02, 27.03], [-8.68, 9.7, 25.19], [-5.25, 6.63, 25.43], [-4.88, 9.56, 24.81]], "largest_force_eV_per_A": 0.026}, "notes_on_the_results": {"warnings": ["The slab of SrO carries a field, by which its levels are put 0.36 eV lower at the interface than in its middle. The values are less sure for that."]}, "run_times": ["structure search with the learned potential PET-MAD and D3 (144 atoms): 233 s on 16 vCPUs (AMD EPYC).", "r²SCAN+rVV10 potentials and edges of a bulk crystal in our DFT code, 2 runs (2 to 12 atoms): 6 to 7 s each on 16 vCPUs (AMD EPYC, Intel Xeon).", "HSE06 band edges of a bulk crystal in our DFT code, 2 runs (2 to 12 atoms): 6 to 13 s each on 16 vCPUs (AMD EPYC, Intel Xeon).", "r²SCAN+rVV10 relaxation of a slab in our DFT code (144 atoms): 5,297 s on 16 vCPUs (Intel Xeon).", "r²SCAN+rVV10 single point of a slab in our DFT code (144 atoms): 1,818 s on 16 vCPUs (Intel Xeon).", "r²SCAN+rVV10 relaxation of a slab in our DFT code, 2 runs (60 to 84 atoms): 112 to 137 s each on 16 vCPUs (Intel Xeon).", "r²SCAN+rVV10 single point of a slab in our DFT code, 2 runs (60 to 84 atoms): 42 to 82 s each on 16 vCPUs (AMD EPYC, Intel Xeon)."]}